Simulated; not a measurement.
{"series": "The (100) films of Al3Sc (L12) with both faces ending in Al, with H on the upper face", "what_changes": "the thickness", "about": "These values are gathered from the members' own records, and the series may have further members that aren't given here. A pair of members is compared in the methods that have both. The methods disagree on it if two put it in opposite orders, each by more than any stated margin, and it's otherwise too close to tell if one is within that margin. Signs are counted likewise. A percentage is null where the mean size is within the margin. Agreement between methods doesn't show that they're right.", "quantities": [{"quantity": "the ballistic conductance per area along [010], in 1/(fΩ m²)", "methods_and_checks": ["Plane-wave DFT in VASP, for perfect, free-standing cuts through the crystal, relaxed in r²SCAN, and scaled to each other method's lattice. The cover has one atom in each repeat of the bare film, or 6.0 per nm². It's perfectly ordered, so it changes the bands but scatters nothing. Its atoms lie 4.1 Å apart, in rows that are 4.1 Å apart and run at 0° to [010] and 45° to [011]. Sizes are nominal. The ballistic conductance counts the open channels at 300 K, and isn't a resistivity. It hasn't been checked against measurements."], "members": [{"member": "0.61 nm, of Al5ScH", "r²SCAN": 0.65, "PBEsol": 0.661, "RPBE": 0.64}, {"member": "1.02 nm, of Al8Sc2H", "r²SCAN": 0.597, "PBEsol": 0.601, "RPBE": 0.593}], "agreement": {"margin": 0.02, "all methods": {"on_each_member's_sign": {"agree": 2, "disagree": 0}, "on_each_pair's_order": {"agree": 1, "disagree": 0}}, "PBEsol against r²SCAN": {"on_each_member's_sign": {"agree": 2, "disagree": 0}, "on_each_pair's_order": {"agree": 1, "disagree": 0}, "mean_difference": 0.0075, "mean_absolute_difference_as_percent_of_the_mean_size": 1.2, "mean_absolute_difference_in_changes_between_members_as_percent_of_their_mean_size": 13.2}, "RPBE against r²SCAN": {"on_each_member's_sign": {"agree": 2, "disagree": 0}, "on_each_pair's_order": {"agree": 1, "disagree": 0}, "mean_difference": -0.007, "mean_absolute_difference_as_percent_of_the_mean_size": 1.1, "mean_absolute_difference_in_changes_between_members_as_percent_of_their_mean_size": 11.3}}}, {"quantity": "the ballistic conductance per area along [011], in 1/(fΩ m²)", "methods_and_checks": ["Plane-wave DFT in VASP, for perfect, free-standing cuts through the crystal, relaxed in r²SCAN, and scaled to each other method's lattice. The cover has one atom in each repeat of the bare film, or 6.0 per nm². It's perfectly ordered, so it changes the bands but scatters nothing. Its atoms lie 4.1 Å apart, in rows that are 4.1 Å apart and run at 0° to [010] and 45° to [011]. Sizes are nominal. The ballistic conductance counts the open channels at 300 K, and isn't a resistivity. It hasn't been checked against measurements."], "members": [{"member": "0.61 nm, of Al5ScH", "r²SCAN": 0.681, "PBEsol": 0.687, "RPBE": 0.66}, {"member": "1.02 nm, of Al8Sc2H", "r²SCAN": 0.587, "PBEsol": 0.594, "RPBE": 0.586}], "agreement": {"margin": 0.02, "all methods": {"on_each_member's_sign": {"agree": 2, "disagree": 0}, "on_each_pair's_order": {"agree": 1, "disagree": 0}}, "PBEsol against r²SCAN": {"on_each_member's_sign": {"agree": 2, "disagree": 0}, "on_each_pair's_order": {"agree": 1, "disagree": 0}, "mean_difference": 0.0065, "mean_absolute_difference_as_percent_of_the_mean_size": 1.0, "mean_absolute_difference_in_changes_between_members_as_percent_of_their_mean_size": 1.1}, "RPBE against r²SCAN": {"on_each_member's_sign": {"agree": 2, "disagree": 0}, "on_each_pair's_order": {"agree": 1, "disagree": 0}, "mean_difference": -0.011, "mean_absolute_difference_as_percent_of_the_mean_size": 1.7, "mean_absolute_difference_in_changes_between_members_as_percent_of_their_mean_size": 21.3}}}, {"quantity": "the adsorption energy over half a molecule, in eV", "methods_and_checks": ["Plane-wave DFT in VASP, for perfect, free-standing cuts through the crystal, relaxed in r²SCAN, and scaled to each other method's lattice. The cover has one atom in each repeat of the bare film, or 6.0 per nm². It's perfectly ordered, so it changes the bands but scatters nothing. Its atoms lie 4.1 Å apart, in rows that are 4.1 Å apart and run at 0° to [010] and 45° to [011]. Sizes are nominal. The ballistic conductance counts the open channels at 300 K, and isn't a resistivity. It hasn't been checked against measurements."], "members": [{"member": "0.61 nm, of Al5ScH", "r²SCAN": -0.16, "PBEsol": -0.2, "RPBE": -0.04}, {"member": "1.02 nm, of Al8Sc2H", "r²SCAN": -0.02, "PBEsol": -0.07, "RPBE": 0.09}], "agreement": {"margin": 0.03, "all methods": {"on_each_member's_sign": {"agree": 1, "disagree": 1}, "on_each_pair's_order": {"agree": 1, "disagree": 0}}, "PBEsol against r²SCAN": {"on_each_member's_sign": {"agree": 1, "disagree": 0, "too_close_to_tell": 1}, "on_each_pair's_order": {"agree": 1, "disagree": 0}, "mean_difference": -0.045, "mean_absolute_difference_as_percent_of_the_mean_size": 50.0, "mean_absolute_difference_in_changes_between_members_as_percent_of_their_mean_size": 7.1}, "RPBE against r²SCAN": {"on_each_member's_sign": {"agree": 1, "disagree": 0, "too_close_to_tell": 1}, "on_each_pair's_order": {"agree": 1, "disagree": 0}, "mean_difference": 0.115, "mean_absolute_difference_as_percent_of_the_mean_size": 127.8, "mean_absolute_difference_in_changes_between_members_as_percent_of_their_mean_size": 7.1}}}]}